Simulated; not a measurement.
{"series": "Ru2Si (space group Pnma) with any excess held in solution", "what_changes": "the composition", "about": "These values are gathered from the members' own records, and the series may have further members that aren't given here. A pair of members is compared in the methods that have both. The methods disagree on it if two put it in opposite orders, each by more than any stated margin, and it's otherwise too close to tell if one is within that margin. Signs are counted likewise. A percentage is null where the mean size is within the margin. Agreement between methods doesn't show that they're right.", "quantities": [{"quantity": "the activation energy for carrying Ru through the bulk, in the direction where it's least, in eV", "methods_and_checks": ["Plane-wave DFT, on the structures of each member's meta-GGA, which began from a learned potential's search. PBEsol and RPBE are single points. An activation energy is the slope of the net transport's Arrhenius plot at 300 °C, with dilute defects in equilibrium, and includes their formation. In a compound a tracer's can be lower. This method missed its lab check. The main method differed from the measured values of 12 energies of vacancies' formation and migration by 12% on average; 5 elements' activation energies of self-diffusion by 3% on average; 5 elements' diffusion coefficients at high temperatures by a factor of 6.9 on average (all too low); 7 tracers' activation energies in compounds by 27% on average (5 too high); and 4 tracers' diffusion coefficients in compounds by a factor of 110 on average (all too low). Those are in Al, Co, Cu, Mo, MoSi2, Ni2Si, Ni3Al, NiAl, TiAl and W, and we found no firm value for Ru, Rh or Ir. Only the compounds' tracers were outside our limits. Compounds were taken as exactly stoichiometric, though a slight excess of one element can move their energies by more than these misses."], "members": [{"member": "0.2 at.% more Si", "note": "For the Si antisite with a vacancy: The potential's search left paths untried or unsettled that might be lower.", "r²SCAN": 2.2, "PBEsol": 2.67, "RPBE": 2.14}, {"member": "stoichiometric", "note": "For the Si antisite with a vacancy: The potential's search left paths untried or unsettled that might be lower.", "r²SCAN": 3.0, "PBEsol": 3.26, "RPBE": 2.78}, {"member": "0.2 at.% more Ru", "note": "For the Si interstitial: The potential's search left paths untried or unsettled that might be lower along a.", "r²SCAN": 3.35, "PBEsol": 3.6, "RPBE": 3.12}], "agreement": {"margin": 0.05, "all methods": {"on_each_member's_sign": {"agree": 3, "disagree": 0}, "on_each_pair's_order": {"agree": 3, "disagree": 0}}, "PBEsol against r²SCAN": {"on_each_member's_sign": {"agree": 3, "disagree": 0}, "on_each_pair's_order": {"agree": 3, "disagree": 0}, "mean_difference": 0.327, "mean_absolute_difference_as_percent_of_the_mean_size": 11.5, "mean_absolute_difference_in_changes_between_members_as_percent_of_their_mean_size": 19.1}, "RPBE against r²SCAN": {"on_each_member's_sign": {"agree": 3, "disagree": 0}, "on_each_pair's_order": {"agree": 3, "disagree": 0}, "mean_difference": -0.17, "mean_absolute_difference_as_percent_of_the_mean_size": 6.0, "mean_absolute_difference_in_changes_between_members_as_percent_of_their_mean_size": 14.8}}}, {"quantity": "the activation energy for carrying Si through the bulk, in the direction where it's least, in eV", "methods_and_checks": ["Plane-wave DFT, on the structures of each member's meta-GGA, which began from a learned potential's search. PBEsol and RPBE are single points. An activation energy is the slope of the net transport's Arrhenius plot at 300 °C, with dilute defects in equilibrium, and includes their formation. In a compound a tracer's can be lower. This method missed its lab check. The main method differed from the measured values of 12 energies of vacancies' formation and migration by 12% on average; 5 elements' activation energies of self-diffusion by 3% on average; 5 elements' diffusion coefficients at high temperatures by a factor of 6.9 on average (all too low); 7 tracers' activation energies in compounds by 27% on average (5 too high); and 4 tracers' diffusion coefficients in compounds by a factor of 110 on average (all too low). Those are in Al, Co, Cu, Mo, MoSi2, Ni2Si, Ni3Al, NiAl, TiAl and W, and we found no firm value for Ru, Rh or Ir. Only the compounds' tracers were outside our limits. Compounds were taken as exactly stoichiometric, though a slight excess of one element can move their energies by more than these misses."], "members": [{"member": "0.2 at.% more Si", "note": "For the Si antisite with a vacancy: The potential's search left paths untried or unsettled that might be lower.", "r²SCAN": 2.1, "PBEsol": 2.5, "RPBE": 1.97}, {"member": "stoichiometric", "note": "For the Si antisite with a vacancy: The potential's search left paths untried or unsettled that might be lower.", "r²SCAN": 3.57, "PBEsol": 3.95, "RPBE": 3.34}, {"member": "0.2 at.% more Ru", "note": "For the Si interstitial: The potential's search left paths untried or unsettled that might be lower along a.", "r²SCAN": 3.58, "PBEsol": 3.69, "RPBE": 3.33}], "agreement": {"margin": 0.05, "all methods": {"on_each_member's_sign": {"agree": 3, "disagree": 0}, "on_each_pair's_order": {"agree": 2, "disagree": 0, "too_close_to_tell": 1}}, "PBEsol against r²SCAN": {"on_each_member's_sign": {"agree": 3, "disagree": 0}, "on_each_pair's_order": {"agree": 2, "disagree": 0, "too_close_to_tell": 1}, "mean_difference": 0.297, "mean_absolute_difference_as_percent_of_the_mean_size": 9.6, "mean_absolute_difference_in_changes_between_members_as_percent_of_their_mean_size": 19.6}, "RPBE against r²SCAN": {"on_each_member's_sign": {"agree": 3, "disagree": 0}, "on_each_pair's_order": {"agree": 2, "disagree": 0, "too_close_to_tell": 1}, "mean_difference": -0.203, "mean_absolute_difference_as_percent_of_the_mean_size": 6.6, "mean_absolute_difference_in_changes_between_members_as_percent_of_their_mean_size": 8.1}}}, {"quantity": "the activation energy for carrying whole formula units through the bulk, in the direction where it's least, in eV", "methods_and_checks": ["Plane-wave DFT, on the structures of each member's meta-GGA, which began from a learned potential's search. PBEsol and RPBE are single points. An activation energy is the slope of the net transport's Arrhenius plot at 300 °C, with dilute defects in equilibrium, and includes their formation. In a compound a tracer's can be lower. This method missed its lab check. The main method differed from the measured values of 12 energies of vacancies' formation and migration by 12% on average; 5 elements' activation energies of self-diffusion by 3% on average; 5 elements' diffusion coefficients at high temperatures by a factor of 6.9 on average (all too low); 7 tracers' activation energies in compounds by 27% on average (5 too high); and 4 tracers' diffusion coefficients in compounds by a factor of 110 on average (all too low). Those are in Al, Co, Cu, Mo, MoSi2, Ni2Si, Ni3Al, NiAl, TiAl and W, and we found no firm value for Ru, Rh or Ir. Only the compounds' tracers were outside our limits. Compounds were taken as exactly stoichiometric, though a slight excess of one element can move their energies by more than these misses."], "members": [{"member": "0.2 at.% more Si", "note": "For the Si antisite with a vacancy: The potential's search left paths untried or unsettled that might be lower.", "r²SCAN": 2.62, "PBEsol": 2.82, "RPBE": 2.39}, {"member": "stoichiometric", "note": "For the Si antisite with a vacancy: The potential's search left paths untried or unsettled that might be lower.", "r²SCAN": 3.57, "PBEsol": 3.95, "RPBE": 3.34}, {"member": "0.2 at.% more Ru", "note": "For the Si interstitial: The potential's search left paths untried or unsettled that might be lower along a.", "r²SCAN": 3.58, "PBEsol": 3.69, "RPBE": 3.33}], "agreement": {"margin": 0.05, "all methods": {"on_each_member's_sign": {"agree": 3, "disagree": 0}, "on_each_pair's_order": {"agree": 2, "disagree": 0, "too_close_to_tell": 1}}, "PBEsol against r²SCAN": {"on_each_member's_sign": {"agree": 3, "disagree": 0}, "on_each_pair's_order": {"agree": 2, "disagree": 0, "too_close_to_tell": 1}, "mean_difference": 0.23, "mean_absolute_difference_as_percent_of_the_mean_size": 7.1, "mean_absolute_difference_in_changes_between_members_as_percent_of_their_mean_size": 28.1}, "RPBE against r²SCAN": {"on_each_member's_sign": {"agree": 3, "disagree": 0}, "on_each_pair's_order": {"agree": 2, "disagree": 0, "too_close_to_tell": 1}, "mean_difference": -0.237, "mean_absolute_difference_as_percent_of_the_mean_size": 7.3, "mean_absolute_difference_in_changes_between_members_as_percent_of_their_mean_size": 2.1}}}]}